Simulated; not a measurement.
{"step": "CH3CH2CH* → CH3CH2C* + H*", "face": "CsCl-type RuSi(110)", "method": "r²SCAN+rVV10 single points in two plane-wave PAW programs, our DFT code and VASP 6.6.1 (at 600 eV, mostly on its GW or hard potentials, with real-space projectors and from a rough start in RPBE), on a saddle and the minima on its two sides, as rev-vdW-DF2 made them from a learned potential's path. They share the slab of 64 atoms, the k-mesh and the smearing. Both values are without spin, so that they can be compared. rev-vdW-DF2 found no moment at the saddle, though r²SCAN may have a lower, magnetic state. The minima needn't be the lowest states of the reactants and products, and a star marks what is adsorbed. This tests the programs, and says nothing of the functional's own error.", "bonded": {"before": "C to 2 Ru and 1 Si; H to 1 Ru", "top": "C to 2 Ru and 1 Si; H to 1 Ru", "after": "C to 2 Ru and 1 Si; H to 1 Ru"}, "top_above_the_minimum_before_it_eV": {"our DFT code": 0.208, "VASP": 0.204, "difference": "0.004 eV, 1.9% of their mean size"}, "top_above_the_minimum_after_it_eV": {"our DFT code": 0.282, "VASP": 0.282, "difference": "0.000 eV, 0.0% of their mean size"}, "run_times": ["r²SCAN+rVV10 single point on a slab in our DFT code, with a search for lower electronic states, 3 runs (73 atoms): 94 to 228 s each on 16 vCPUs (AMD EPYC, Intel Xeon)."]}